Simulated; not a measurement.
{"subject": "Diffusion of C as an interstitial along the coincidence interface of Al3Sc(111) with N-terminated wurtzite AlN(000-1)", "series": ["Interstitials diffusing along the coincidence interface of Al3Sc(111) with N-terminated wurtzite AlN(000-1), in which the moving element changes", "Diffusion of C as an interstitial along interfaces of Al3Sc (L12), in which the liner or cap changes"], "method": "Plane-wave PAW r²SCAN, at a cutoff of 510 eV, with no spin–orbit coupling, zero-point energy, tunnelling or entropy. The periodic cell has 212 sites and one defect, 11.6 Å from its images. Its size is fixed, as are the atoms at its second interface, 16.5 Å away through the Al3Sc and 10.2 Å on the other side. The perfect crystal's cell has 108 sites, and meshes that are about as dense. A learned potential proposed the defect's forms and the hops between them, some of several atoms at once, from 4.5 Å into the Al3Sc, where heights are negative, to 1.0 Å beyond the interface. The guest wasn't tried on the sites of the AlN or inside that, where it may lie lower. An optimiser of ours then relaxed on r²SCAN's forces the forms that might be lowest, and the forms and saddles of the lowest routes, aiming at 0.03 eV/Å, on 4 k-points and with a Gaussian smearing of 0.25 eV. Those runs had no spin. Hops in which atoms pass from site to site in a ring round the cell, or that take an antisite about half its width from the rest of the defect, were left out. Each relaxed hop was traced from end to end, in steps that move no atom by more than about 1 Å, so a short one may have no points but its ends and its top. No frequencies were calculated. Each energy is a single point on 20 k-points, with a search for lower electronic states, extrapolated from a smearing of 0.15 eV. There the program solves a few k-points and interpolates to the rest, and the search's trials take a coarser mesh. The other methods are such single points on r²SCAN's deciding structures, on 20 k-points, scaled to their own volume of Al3Sc: PBEsol (480 eV, lengths × 0.9961) and RPBE (480 eV, lengths × 1.0128). Lengths, charges and moments are r²SCAN's. A route is a chain of hops that carries C on without end, at least partly along the named direction, and its migration barrier is its highest point over that defect's lowest form. Each migration barrier counts from the lowest state in its own cell, so where the interface binds the mover it can have a higher one than the crystal and still carry more.", "known_errors": "In random cases without a gap, a second search, twice as hard and on another potential, changed the easiest direction's value by 0.03 eV on average (2% of the mean value), and by over 0.1 eV in 4 of 32, and the other direction's by 0.02 eV on average (1% of the mean value), and by over 0.1 eV in 3 of 32. In tests, mostly of metals' grain boundaries, a new search in a cell of about twice the area changed the easiest direction's value by 0.15 eV on average (8% of the mean value), and by over 0.1 eV in 7 of 12, and the other direction's by 0.13 eV on average (6% of the mean value), and by over 0.1 eV in 3 of 11. One ordered boundary or interface at 0 K isn't a real one, which is more disordered and has many routes.", "lab_check": "This sort missed its lab check, of activation energies along wires' interfaces. Differences between liners or caps were off by 0.39 eV, or 128% of their measured size. Real liners and caps are often amorphous, and ours are crystals.", "clean_interface": {"method": "r²SCAN", "surface_cells_of_wire_and_partner": [4, 13], "angle_between_their_shortest_lattice_vectors_deg": 13.9, "wire_strain_percent": 0, "partner_principal_strains_percent": [3.2, 3.2], "wire_thickness_A": 16.5, "partner_thickness_A": 10.2, "wire_atoms_in_a_full_layer": 16, "wire_atoms_added_at_the_interface": 12, "wires_outer_layers": [{"atoms": 13, "spacing_from_the_partners_first_layer_A": 1.99}], "pairs_across_the_interface": {"Al-Al": {"shortest_A": 2.93}, "Al-N": {"shortest_A": 1.93, "within_2.3_A": {"pairs_per_nm2": 7.8, "mean_A": 1.95}}, "Sc-Al": {"shortest_A": 3.04, "within_3.49_A": {"pairs_per_nm2": 10.4, "mean_A": 3.22}}, "Sc-N": {"shortest_A": 2.09, "within_2.89_A": {"pairs_per_nm2": 3.5, "mean_A": 2.11}}}, "work_of_separation_J_m2": 3.52, "parted_face": "The faces keep the interface's own arrangement or number of atoms, so they aren't both perfect.", "work_of_adhesion_against_a_perfect_face_J_m2": 3.15, "work_of_parting_one_layer_within_the_wire_J_m2": 1.97, "found_by": "learned potentials' searches over translations and the number of the wire's formula units, with the lowest forms relaxed in r²SCAN. The orientation and termination were chosen, and the interface was kept sharp.", "antisites": "Unlike atoms of the wire have changed places beside the clean interface, so some may lie on the other element's sites. Sites here are named by their atoms in the clean cell. So a guest or vacancy in such an atom's place is really on the other sublattice, and its binding includes that antisite's removal, while the other element in its place restores the crystal's order."}, "in_the_perfect_crystal": [{"defect": "C as an interstitial", "searched": {"PET-MAD": {"starts": 29, "forms": 3, "paths": 36}, "r²SCAN": {"forms": 3, "paths": 3}}, "forms": [{"form": "A", "C": {"neighbours_A": {"Al": [2.03, 2.03, 2.03, 2.03], "Sc": [2.17, 2.17]}, "next_atom_beyond_those_A": 3.58, "Voronoi_volume_A3": 8.9, "Bader_charge_e": -3.26}, "over_the_lowest_form_eV": {"r²SCAN": 0.0}}, {"form": "B", "C": {"neighbours_A": {"Al": [1.88, 1.88, 2.11, 2.12]}, "next_atom_beyond_those_A": 2.43, "Voronoi_volume_A3": 9.7, "Bader_charge_e": -3.13}, "over_the_lowest_form_eV": {"r²SCAN": 1.51}}], "main_hops": [{"hop": 1, "between_forms": ["B", "B"], "atoms_that_move_A": [["C", 1.8]], "C_at_the_top": {"neighbours_A": {"Al": [1.91, 2.14, 2.17, 2.17, 2.21]}, "next_atom_beyond_those_A": 3.0, "Voronoi_volume_A3": 10.8}, "top_over_its_two_ends_eV": {"r²SCAN": [0.3, 0.3]}, "top_over_the_lowest_form_eV": {"r²SCAN": 1.81}}, {"hop": 2, "between_forms": ["A", "B"], "atoms_that_move_A": [["C", 1.61]], "C_at_the_top": {"neighbours_A": {"Al": [1.87, 1.87, 2.37], "Sc": [2.14, 2.33]}, "next_atom_beyond_those_A": 2.91, "Voronoi_volume_A3": 10.5, "Bader_charge_e": -2.75}, "top_over_its_two_ends_eV": {"r²SCAN": [1.98, 0.47]}, "top_over_the_lowest_form_eV": {"r²SCAN": 1.98}}], "lowest_route_in_any_direction": {"hops_in_a_repeat": 3, "repeat_A": 4.09, "highest_hop": 2, "migration_barrier_eV": {"r²SCAN": 1.98, "PBEsol": 1.91, "RPBE": 1.75}}}], "at_the_interface": [{"defect": "C as an interstitial", "searched": {"PET-MAD": {"starts": 224, "forms": 72, "paths": 315}, "r²SCAN": {"forms": 10, "paths": 8, "further_tops_looked_at": 7}}, "forms": [{"form": "A", "C": {"height_A": -1.84, "neighbours_A": {"Al": [2.0, 2.07, 2.09, 2.11], "Sc": [2.24, 2.51]}, "next_atom_beyond_those_A": 3.26, "Voronoi_volume_A3": 10.5, "Bader_charge_e": -3.16}, "over_the_lowest_form_eV": {"r²SCAN": 0.0}}, {"form": "B", "C": {"height_A": -1.85, "neighbours_A": {"Al": [2.0, 2.07, 2.09, 2.11], "Sc": [2.25, 2.5]}, "next_atom_beyond_those_A": 3.26, "Voronoi_volume_A3": 10.5, "Bader_charge_e": -3.16}, "over_the_lowest_form_eV": {"r²SCAN": 0.0}}, {"form": "C", "C": {"height_A": -1.92, "neighbours_A": {"Al": [2.01, 2.04, 2.08], "Sc": [2.17, 2.2]}, "next_atom_beyond_those_A": 3.29, "Voronoi_volume_A3": 12.0}, "over_the_lowest_form_eV": {"r²SCAN": 0.17}}, {"form": "D", "C": {"height_A": -1.93, "neighbours_A": {"Al": [2.01, 2.04, 2.08], "Sc": [2.17, 2.21]}, "next_atom_beyond_those_A": 3.29, "Voronoi_volume_A3": 12.0}, "over_the_lowest_form_eV": {"r²SCAN": 0.19}}, {"form": "E", "C": {"height_A": -1.63, "neighbours_A": {"Al": [1.96, 1.97, 2.0, 2.02]}, "next_atom_beyond_those_A": 2.56, "Voronoi_volume_A3": 11.3}, "over_the_lowest_form_eV": {"r²SCAN": 0.49}}, {"form": "F", "C": {"height_A": -1.62, "neighbours_A": {"Al": [1.96, 1.97, 2.0, 2.02]}, "next_atom_beyond_those_A": 2.57, "Voronoi_volume_A3": 11.3}, "over_the_lowest_form_eV": {"r²SCAN": 0.49}}], "main_hops": [{"hop": 1, "between_forms": ["B", "D"], "atoms_that_move_A": [["C", 2.13]], "C_at_the_top": {"height_A": -1.84, "neighbours_A": {"Al": [1.96, 1.96, 2.24], "Sc": [2.13]}, "next_atom_beyond_those_A": 2.73, "Voronoi_volume_A3": 12.4}, "top_over_its_two_ends_eV": {"r²SCAN": [1.33, 1.14]}, "top_over_the_lowest_form_eV": {"r²SCAN": 1.33}}, {"hop": 2, "between_forms": ["A", "C"], "atoms_that_move_A": [["C", 2.13]], "C_at_the_top": {"height_A": -1.82, "neighbours_A": {"Al": [1.95, 1.96, 2.25], "Sc": [2.12]}, "next_atom_beyond_those_A": 2.74, "Voronoi_volume_A3": 12.4}, "top_over_its_two_ends_eV": {"r²SCAN": [1.33, 1.16]}, "top_over_the_lowest_form_eV": {"r²SCAN": 1.33}}, {"hop": 3, "between_forms": ["A", "F"], "atoms_that_move_A": [["C", 2.12]], "C_at_the_top": {"height_A": -1.56, "neighbours_A": {"Al": [1.92, 1.93, 1.95, 2.17]}, "next_atom_beyond_those_A": 3.05, "Voronoi_volume_A3": 11.7}, "top_over_its_two_ends_eV": {"r²SCAN": [1.58, 1.09]}, "top_over_the_lowest_form_eV": {"r²SCAN": 1.58}}, {"hop": 4, "between_forms": ["B", "E"], "atoms_that_move_A": [["C", 2.13]], "C_at_the_top": {"height_A": -1.57, "neighbours_A": {"Al": [1.92, 1.93, 1.94, 2.17]}, "next_atom_beyond_those_A": 3.06, "Voronoi_volume_A3": 11.8}, "top_over_its_two_ends_eV": {"r²SCAN": [1.58, 1.09]}, "top_over_the_lowest_form_eV": {"r²SCAN": 1.58}}], "lowest_route_along_[10-1]": {"hops_in_a_repeat": 8, "repeat_A": {"[10-1]": 5.78, "[-12-1]": 10.01}, "highest_hop": 4, "migration_barrier_eV": {"r²SCAN": 1.58, "PBEsol": 1.58, "RPBE": 1.37}}, "lowest_route_along_[-12-1]": {"hops_in_a_repeat": 8, "repeat_A": {"[10-1]": 5.78, "[-12-1]": 10.01}, "highest_hop": 4, "migration_barrier_eV": {"r²SCAN": 1.58, "PBEsol": 1.58, "RPBE": 1.37}}}], "result": {"in the perfect crystal": {"migration_barrier_eV": {"r²SCAN": 1.98, "PBEsol": 1.91, "RPBE": 1.75}}, "along [10-1]": {"migration_barrier_eV": {"r²SCAN": 1.58, "PBEsol": 1.58, "RPBE": 1.37}}, "along [-12-1]": {"migration_barrier_eV": {"r²SCAN": 1.58, "PBEsol": 1.58, "RPBE": 1.37}}, "segregation_energy_eV_negative_if_bound": {"r²SCAN": -1.32, "PBEsol": -1.17, "RPBE": -1.09}, "easiest_top_over_the_lowest_state_in_the_perfect_crystal_eV": {"r²SCAN": 0.26, "PBEsol": 0.41, "RPBE": 0.28}, "easiest_direction_less_the_perfect_crystal_eV": {"r²SCAN": -0.4, "PBEsol": -0.32, "RPBE": -0.38}, "agreement": "The methods agree on the sign. In r²SCAN, PBEsol and RPBE the migration barrier is lower along the interface. They span 0.08 eV, or 20% of the largest.", "with_the_segregation_energy_counted": {"about": "That difference plus the segregation energy is the change in the activation energy of the flux that this defect carries, while it's dilute and in equilibrium with the perfect crystal. A strongly bound one soon fills its sites, and then gains less. Another defect may carry more.", "easiest_direction_less_the_perfect_crystal_eV": {"r²SCAN": -1.72, "PBEsol": -1.49, "RPBE": -1.47}, "agreement": "The methods agree on the sign. In r²SCAN, PBEsol and RPBE that flux has a lower activation energy along the interface. They span 0.25 eV, or 15% of the largest."}, "log10_rates": {"about": "The common logarithm of (kT/h) exp(−E/kT), per second, with that migration barrier as E. The prefactor is assumed, and entropies and correlation are left out, so it may be off by a few powers of ten. It's for a defect that is already there.", "at_100_C": {"easiest direction": {"r²SCAN": -8.4, "PBEsol": -8.4, "RPBE": -5.6, "spread": 2.8}, "perfect crystal": {"r²SCAN": -13.9, "PBEsol": -12.9, "RPBE": -10.7, "spread": 3.2}}, "at_400_C": {"easiest direction": {"r²SCAN": 1.3, "PBEsol": 1.3, "RPBE": 2.9, "spread": 1.6}, "perfect crystal": {"r²SCAN": -1.7, "PBEsol": -1.2, "RPBE": 0.0, "spread": 1.7}}}}, "structures": {"of": "C as an interstitial, at the interface, relaxed in r²SCAN", "cell_A": [[11.5584, 0.0, 0.0], [-5.7792, 10.0099, 0.0], [0.4357, -1.8215, 26.6868]], "interface_at_z_A": 13.34, "symbols": "Sc Al Al Al Sc Al Al Al Sc Al Al Al Sc Al Al Al N N N N N N N N N N N N N Al Al Al Al Al Al Al Al Al Al Al Al Al Sc Al Al Al Sc Al Al Al Sc Al Al Al Sc Al Al Al Sc Al Al Al Sc Al Al Al Sc Al Al Al Sc Al Al Al Sc Al Al Al Sc Al Al Al Sc Al Al Al Sc Al Al Al Sc Al Al Al Sc Al Al Al Sc Al Al Al Sc Al Al Al Al Al Al Al Al Al Al Al Al Al Al Al Sc Sc Sc Sc N N N N N N N N N N N N N Al Al Al Al Al Al Al Al Al Al Al Al Al N N N N N N N N N N N N N Al Al Al Al Al Al Al Al Al Al Al Al Al N N N N N N N N N N N N N Al Al Al Al Al Al Al Al Al Al Al Al Al Al Al Al Al Al Al Sc Sc Sc Al Al Al C", "lowest_form_A": [[6.59, 7.03, 24.88], [2.22, -0.42, 24.78], [-2.12, 7.07, 24.79], [10.94, -0.4, 24.85], [9.44, 2.07, 24.97], [-0.71, 4.6, 24.86], [0.74, 2.11, 24.89], [7.99, 4.53, 24.89], [0.8, 7.12, 24.88], [8.05, -0.42, 24.88], [3.72, 7.06, 24.82], [5.12, -0.43, 24.79], [3.61, 2.07, 24.88], [5.08, 4.54, 24.82], [6.55, 2.02, 24.86], [2.21, 4.63, 24.82], [-2.54, 3.92, 21.59], [6.77, 6.24, 21.71], [5.93, 3.16, 21.63], [4.52, 8.52, 21.63], [3.68, 5.42, 21.63], [2.84, 2.34, 21.71], [8.09, 0.8, 21.59], [1.43, 7.7, 21.7], [0.59, 4.61, 21.64], [-0.29, 1.55, 21.59], [5.02, 0.04, 21.64], [-1.65, 6.96, 21.65], [1.9, -0.73, 21.65], [9.46, 2.09, 21.52], [7.25, 4.42, 22.26], [6.34, 1.36, 22.24], [4.95, 6.73, 22.24], [4.17, 3.67, 22.25], [3.24, 0.52, 22.24], [8.54, -0.99, 22.25], [1.92, 5.88, 22.25], [1.03, 2.83, 22.27], [0.09, -0.24, 22.24], [-0.34, 8.26, 22.24], [-1.17, 5.15, 22.24], [-3.41, 7.49, 22.24], [-2.58, 7.24, 0.58], [-1.11, 9.73, 0.53], [0.33, 7.24, 0.52], [-3.98, 9.74, 0.54], [0.37, 2.25, 0.58], [1.78, 4.75, 0.54], [3.24, 2.22, 0.54], [-1.1, 4.75, 0.58], [3.24, 7.23, 0.58], [4.7, 9.74, 0.52], [6.11, 7.21, 0.54], [1.82, 9.73, 0.54], [6.14, 2.19, 0.57], [7.55, 4.72, 0.58], [9.04, 2.22, 0.58], [4.68, 4.72, 0.52], [0.35, 5.58, 2.92], [1.8, 8.07, 2.92], [3.24, 5.57, 2.92], [-1.1, 8.07, 2.92], [3.25, 0.56, 2.91], [4.69, 3.06, 2.92], [6.14, 0.56, 2.92], [1.8, 3.07, 2.91], [6.12, 5.56, 2.92], [-3.99, 8.07, 2.93], [-2.54, 5.57, 2.95], [4.69, 8.06, 2.93], [9.03, 0.55, 2.92], [-1.09, 3.07, 2.95], [0.36, 0.56, 2.93], [7.58, 3.06, 2.94], [3.24, 3.9, 5.26], [4.69, 6.4, 5.3], [6.13, 3.9, 5.3], [1.8, 6.41, 5.3], [0.37, 8.91, 5.27], [7.59, 1.38, 5.29], [3.25, 8.9, 5.31], [4.7, 1.4, 5.28], [9.03, 3.9, 5.35], [-1.09, 6.41, 5.3], [0.36, 3.91, 5.28], [7.56, 6.4, 5.3], [6.13, 8.9, 5.3], [1.8, 1.4, 5.26], [-2.54, 8.9, 5.29], [10.46, 1.39, 5.31], [6.18, 2.2, 7.63], [7.57, 4.72, 7.71], [9.05, 2.22, 7.76], [4.71, 4.71, 7.66], [3.24, 7.23, 7.68], [10.48, -0.24, 7.72], [6.12, 7.27, 7.7], [7.57, -0.29, 7.7], [0.39, 2.28, 7.61], [1.84, 4.72, 7.67], [3.29, 2.19, 7.62], [-1.07, 4.75, 7.7], [-2.59, 7.22, 7.66], [4.66, -0.28, 7.64], [0.33, 7.24, 7.66], [1.85, -0.21, 7.65], [-1.08, 3.07, 10.11], [0.47, 0.78, 9.94], [7.55, 3.07, 10.1], [-4.1, 8.35, 10.07], [-2.54, 5.54, 10.08], [4.64, 8.11, 10.07], [4.74, 2.87, 9.9], [5.94, 0.39, 10.01], [2.06, 2.98, 9.98], [1.7, 8.01, 10.02], [3.32, 5.52, 10.04], [-1.28, 8.13, 9.9], [8.94, 0.56, 10.2], [6.18, 5.64, 10.1], [3.34, 0.52, 11.95], [0.4, 5.48, 10.1], [9.43, 2.08, 14.4], [7.22, 4.41, 14.35], [6.37, 1.34, 14.31], [5.0, 6.7, 14.37], [4.09, 3.62, 14.34], [3.23, 0.54, 14.14], [8.57, -0.99, 14.43], [1.88, 5.92, 14.38], [0.95, 2.84, 14.22], [0.11, -0.24, 14.38], [-0.31, 8.26, 14.36], [-1.22, 5.17, 14.38], [-3.44, 7.45, 14.26], [-2.56, 3.89, 14.89], [6.78, 6.2, 14.85], [5.87, 3.13, 14.84], [4.56, 8.48, 14.9], [3.66, 5.42, 14.88], [2.75, 2.31, 14.77], [8.12, 0.79, 14.9], [1.46, 7.73, 14.89], [0.56, 4.64, 14.84], [-0.35, 1.55, 14.86], [5.0, 0.06, 14.8], [-1.65, 6.98, 14.85], [1.92, -0.74, 14.79], [-2.55, 3.88, 16.81], [6.79, 6.21, 16.75], [5.89, 3.12, 16.75], [4.56, 8.49, 16.8], [3.67, 5.42, 16.78], [2.77, 2.32, 16.7], [8.12, 0.81, 16.82], [1.44, 7.72, 16.79], [0.57, 4.63, 16.75], [-0.33, 1.58, 16.79], [5.0, 0.05, 16.72], [-1.66, 6.97, 16.76], [1.92, -0.74, 16.72], [9.45, 2.09, 17.34], [7.21, 4.42, 17.29], [6.32, 1.33, 17.28], [5.01, 6.7, 17.31], [4.1, 3.61, 17.27], [3.23, 0.55, 17.28], [8.56, -1.02, 17.3], [1.89, 5.93, 17.3], [1.02, 2.85, 17.29], [0.14, -0.25, 17.26], [-0.33, 8.26, 17.28], [-1.2, 5.18, 17.28], [-3.43, 7.48, 17.3], [9.46, 2.09, 19.34], [7.21, 4.44, 19.19], [6.31, 1.33, 19.18], [5.01, 6.71, 19.21], [4.12, 3.62, 19.18], [3.23, 0.55, 19.19], [8.54, -1.02, 19.2], [1.89, 5.93, 19.21], [1.06, 2.85, 19.19], [0.14, -0.25, 19.17], [-0.33, 8.26, 19.2], [-1.19, 5.19, 19.18], [-3.44, 7.48, 19.2], [-2.57, 3.99, 19.68], [6.77, 6.22, 19.77], [5.9, 3.14, 19.74], [4.55, 8.5, 19.74], [3.67, 5.42, 19.73], [2.82, 2.34, 19.77], [8.04, 0.74, 19.68], [1.43, 7.7, 19.76], [0.58, 4.64, 19.75], [-0.22, 1.54, 19.68], [5.0, 0.04, 19.74], [-1.65, 6.98, 19.74], [1.91, -0.74, 19.74], [2.91, 8.79, 12.47], [7.4, 4.44, 12.43], [4.76, 6.61, 12.43], [-1.29, 5.09, 12.45], [-3.2, 7.3, 12.33], [6.49, 1.45, 12.36], [3.82, 3.82, 12.28], [-0.02, 8.35, 12.29], [-0.04, -0.43, 12.28], [0.74, 2.82, 12.27], [9.27, 2.27, 12.51], [1.96, 6.2, 12.43], [-0.71, 1.56, 11.5]], "top_of_the_easiest_route_A": [[6.59, 7.03, 24.88], [2.22, -0.42, 24.78], [-2.12, 7.07, 24.79], [10.94, -0.4, 24.85], [9.44, 2.07, 24.97], [-0.71, 4.6, 24.86], [0.74, 2.11, 24.89], [7.99, 4.53, 24.89], [0.8, 7.12, 24.88], [8.05, -0.42, 24.88], [3.72, 7.06, 24.82], [5.12, -0.43, 24.79], [3.61, 2.07, 24.88], [5.08, 4.54, 24.82], [6.55, 2.02, 24.86], [2.21, 4.63, 24.82], [-2.54, 3.92, 21.59], [6.77, 6.24, 21.71], [5.93, 3.16, 21.63], [4.52, 8.52, 21.63], [3.68, 5.42, 21.63], [2.84, 2.34, 21.71], [8.09, 0.8, 21.59], [1.43, 7.7, 21.7], [0.59, 4.61, 21.64], [-0.29, 1.55, 21.59], [5.02, 0.04, 21.64], [-1.65, 6.96, 21.65], [1.9, -0.73, 21.65], [9.46, 2.09, 21.52], [7.25, 4.42, 22.26], [6.34, 1.36, 22.24], [4.95, 6.73, 22.24], [4.17, 3.67, 22.25], [3.24, 0.52, 22.24], [8.54, -0.99, 22.25], [1.92, 5.88, 22.25], [1.03, 2.83, 22.27], [0.09, -0.24, 22.24], [-0.34, 8.26, 22.24], [-1.17, 5.15, 22.24], [-3.41, 7.49, 22.24], [-2.59, 7.24, 0.57], [-1.13, 9.73, 0.53], [0.32, 7.24, 0.52], [-4.0, 9.74, 0.53], [0.35, 2.25, 0.57], [1.76, 4.75, 0.54], [3.22, 2.22, 0.53], [-1.12, 4.75, 0.57], [3.22, 7.23, 0.57], [4.68, 9.74, 0.51], [6.09, 7.21, 0.53], [1.8, 9.73, 0.53], [6.12, 2.19, 0.57], [7.53, 4.71, 0.57], [9.02, 2.22, 0.57], [4.66, 4.71, 0.52], [0.32, 5.58, 2.91], [1.77, 8.06, 2.91], [3.2, 5.56, 2.92], [-1.13, 8.07, 2.91], [3.21, 0.56, 2.9], [4.65, 3.05, 2.91], [6.1, 0.55, 2.91], [1.77, 3.07, 2.9], [6.08, 5.56, 2.9], [-4.03, 8.06, 2.9], [-2.58, 5.56, 2.93], [4.65, 8.06, 2.91], [8.99, 0.55, 2.91], [-1.12, 3.06, 2.93], [0.32, 0.56, 2.9], [7.54, 3.05, 2.93], [3.19, 3.9, 5.27], [4.64, 6.4, 5.29], [6.08, 3.89, 5.28], [1.75, 6.4, 5.29], [0.32, 8.9, 5.26], [7.54, 1.38, 5.28], [3.2, 8.89, 5.29], [4.65, 1.4, 5.27], [8.97, 3.9, 5.33], [-1.13, 6.4, 5.28], [0.31, 3.91, 5.27], [7.51, 6.39, 5.27], [6.08, 8.9, 5.24], [1.75, 1.4, 5.26], [-2.58, 8.9, 5.25], [10.41, 1.38, 5.28], [6.12, 2.2, 7.65], [7.5, 4.72, 7.68], [8.98, 2.21, 7.7], [4.65, 4.71, 7.66], [3.19, 7.22, 7.68], [10.42, -0.26, 7.64], [6.06, 7.28, 7.65], [7.5, -0.3, 7.67], [0.31, 2.27, 7.59], [1.77, 4.72, 7.68], [3.22, 2.18, 7.64], [-1.12, 4.73, 7.69], [-2.65, 7.22, 7.58], [4.59, -0.27, 7.6], [0.27, 7.23, 7.65], [1.76, -0.23, 7.6], [-1.15, 3.01, 10.02], [0.42, 0.68, 9.84], [7.5, 3.04, 10.21], [-4.12, 8.36, 9.93], [-2.58, 5.52, 9.91], [4.62, 8.16, 10.05], [4.67, 2.86, 9.91], [5.88, 0.37, 9.98], [1.98, 2.98, 10.02], [1.66, 8.01, 10.02], [3.26, 5.52, 10.04], [-1.38, 8.18, 9.84], [8.85, 0.54, 10.09], [6.1, 5.63, 10.06], [3.23, 0.58, 11.99], [0.34, 5.48, 10.13], [9.46, 2.05, 14.4], [7.3, 4.43, 14.31], [6.39, 1.35, 14.27], [5.03, 6.71, 14.37], [4.13, 3.65, 14.34], [3.25, 0.56, 14.17], [8.58, -0.99, 14.4], [1.91, 5.93, 14.39], [1.01, 2.86, 14.33], [0.13, -0.24, 14.39], [-0.31, 8.24, 14.34], [-1.16, 5.12, 14.47], [-3.41, 7.49, 14.32], [-2.52, 3.85, 14.92], [6.81, 6.21, 14.85], [5.93, 3.15, 14.81], [4.58, 8.49, 14.9], [3.69, 5.44, 14.9], [2.81, 2.33, 14.82], [8.14, 0.79, 14.89], [1.46, 7.73, 14.88], [0.62, 4.64, 14.92], [-0.31, 1.55, 14.88], [5.01, 0.06, 14.78], [-1.63, 6.95, 14.86], [1.94, -0.72, 14.82], [-2.54, 3.87, 16.83], [6.81, 6.21, 16.75], [5.92, 3.13, 16.73], [4.58, 8.5, 16.79], [3.7, 5.43, 16.79], [2.81, 2.33, 16.73], [8.13, 0.81, 16.81], [1.46, 7.73, 16.78], [0.61, 4.64, 16.81], [-0.31, 1.58, 16.81], [5.02, 0.05, 16.71], [-1.64, 6.97, 16.77], [1.94, -0.73, 16.74], [9.47, 2.08, 17.35], [7.23, 4.42, 17.3], [6.34, 1.34, 17.28], [5.03, 6.7, 17.31], [4.14, 3.62, 17.28], [3.25, 0.55, 17.29], [8.57, -1.01, 17.3], [1.92, 5.94, 17.32], [1.06, 2.85, 17.3], [0.15, -0.24, 17.27], [-0.32, 8.26, 17.28], [-1.18, 5.18, 17.28], [-3.42, 7.48, 17.3], [9.47, 2.09, 19.34], [7.22, 4.44, 19.2], [6.32, 1.33, 19.18], [5.02, 6.71, 19.21], [4.14, 3.62, 19.19], [3.24, 0.55, 19.2], [8.55, -1.02, 19.2], [1.91, 5.93, 19.22], [1.07, 2.85, 19.2], [0.14, -0.25, 19.18], [-0.32, 8.26, 19.2], [-1.18, 5.19, 19.19], [-3.42, 7.48, 19.2], [-2.56, 3.99, 19.68], [6.78, 6.23, 19.78], [5.91, 3.14, 19.74], [4.56, 8.5, 19.74], [3.69, 5.42, 19.74], [2.84, 2.34, 19.77], [8.05, 0.74, 19.68], [1.44, 7.71, 19.77], [0.59, 4.64, 19.74], [-0.21, 1.54, 19.69], [5.01, 0.04, 19.74], [-1.64, 6.98, 19.74], [1.92, -0.74, 19.74], [2.93, 8.85, 12.45], [7.68, 4.59, 12.41], [4.78, 6.65, 12.42], [-1.12, 4.82, 12.59], [-3.32, 7.59, 12.4], [6.4, 1.45, 12.32], [3.8, 3.85, 12.29], [-0.1, 8.29, 12.26], [0.04, -0.46, 12.3], [0.76, 2.73, 12.38], [9.45, 2.16, 12.46], [1.94, 6.19, 12.44], [-2.37, 6.02, 11.78]]}, "run_times": ["search for forms and paths on the learned potential PET-MAD (213 atoms): 3,907 s on 16 vCPUs (Intel Xeon).", "r²SCAN relaxations of forms, paths and saddles in the DFT code, 27 runs (109 to 213 atoms): 192 to 2,288 s each on 8 vCPUs (AMD EPYC, AMD EPYC 9755, Intel Xeon, Intel Xeon 6975P-C).", "search for forms and paths on the learned potential PET-MAD, 10 runs (109 to 213 atoms): 3 to 2,782 s each on 8 vCPUs (AMD EPYC, Intel Xeon).", "r²SCAN single point, with a search for lower electronic states, in the DFT code, 11 runs (212 to 213 atoms): 37 to 60 s each on one H100.", "PBEsol stresses of the perfect crystal, for its lattice, in the DFT code (4 atoms): 5 s on 16 vCPUs (AMD EPYC).", "PBEsol single point, with a search for lower electronic states, in the DFT code, 5 runs (212 to 213 atoms): 23 to 28 s each on one H100.", "RPBE stresses of the perfect crystal, for its lattice, in the DFT code (4 atoms): 5 s on 16 vCPUs (AMD EPYC).", "RPBE single point, with a search for lower electronic states, in the DFT code, 5 runs (212 to 213 atoms): 24 to 28 s each on one H100.", "r²SCAN single point, with a search for lower electronic states, in the DFT code, 5 runs (108 to 109 atoms): 342 to 1,072 s each on 8 vCPUs (AMD EPYC, Intel Xeon).", "PBEsol single point, with a search for lower electronic states, in the DFT code, 3 runs (108 to 109 atoms): 115 to 136 s each on 8 vCPUs (AMD EPYC, Intel Xeon).", "RPBE single point, with a search for lower electronic states, in the DFT code, 3 runs (108 to 109 atoms): 118 to 136 s each on 8 vCPUs (AMD EPYC, Intel Xeon)."]}